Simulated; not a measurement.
{"material": "Fm-3m Al(110) on F-43m InP(110)", "family": "metals on semiconductors and insulators", "design": {"substrate": "InP", "film": "Al", "fit": 1}, "method": "One abrupt interface between two stoichiometric slabs in vacuum, at 0 K, with the film strained to the substrate. Indices are on the axes of each space group's standard setting. Each crystal was relaxed beforehand in r²SCAN+rVV10 in VASP. The learned potential PET-MAD ranked its faces and endings, and with D3 chose the arrangement, and but for magnetic metals and some other magnets set the film's thinning and inner displacements and each slab's far face, which DFT holds as they are. r²SCAN+rVV10 in our DFT code (PAW, 480 eV, dipole correction) relaxed up to 6 Å on each side of the interface, and the same atoms of each slab alone, for up to three pairs of endings. The values are those of the pair with the highest work of separation less the cost of its two cuts, which is the potential's less what the bare slabs gain in DFT. Band edges are those of the unstrained bulk crystals in HSE06, plus any spin–orbit shift from r²SCAN in VASP, lined up by the atoms' potentials in each slab's middle, and followed to the interface along any field there.", "check_against_measurements": {"summary": "The barriers were compared with published measurements on 249 pairs, whatever face was measured and with a pair's two barriers related by its measured gap, and were 0.45 eV off for electrons and 0.53 for holes (root mean square), with the largest misses on wide gaps. Their differences between two substrates under one metal beat predicting none, though for electrons only narrowly without the gaps of over 5 eV, but those between two metals on one substrate didn't: they were 0.44 eV off against 0.38, though 70% of those measured at 0.2 eV or more had the right sign. The works were compared with those of 62 pairs, mostly from liquid drops on ceramics or glass and then raised by 28% (the median by which the solid metals' calculated surface energies exceed their liquids' measured surface tensions), and were 0.76 J/m² too high on average, most of all on nitrides, SiC and diamond, and their differences were worse than predicting none (1.04 against 0.54 J/m²). The dipole is unchecked. Where two metals' barriers were calculated to differ by 0.65 eV or more, the measured difference was typically a third of that, so a ranking of metals is the calculation's, and may not hold in real contacts. The 25 electron barriers that were calculated at 0.6 eV or less, with 1.5 eV or more for holes, were 0.5 eV too low on average. About a fifth of the library was added after this comparison: most of its magnets, ordered alloys and semimetals, every crystal of over 24 atoms, and those with Pr, Nd or a noble gas. Eleven electron barriers with those metals, seven of them Cr's, were then 0.77 eV off, or 0.43 without Cr on BN, which was 2.2 eV too low. Three more were stopped unfinished.", "properties": {"electron barrier": {"bar": "missed, with an error in a change of substrate of 0.63 eV, against a bar of 0.40 and 1.31 for predicting no change", "least_change_taken_as_resolved": "0.65 eV"}, "hole barrier": {"bar": "missed, with an error in a change of substrate of 0.80 eV, against a bar of 0.40 and 1.71 for predicting no change", "least_change_taken_as_resolved": "0.8 eV"}}, "failed": {"a barrier's change between two metals on one substrate": "an error of 0.44 eV, against a bar of 0.40 and 0.38 for predicting no change", "work of separation": "an error in a change of 1.04 J/m², against a bar of 0.45 and 0.54 for predicting no change"}}, "known_limit": "Against measurements of liquid metals on crystals with a gap, this method's works of separation did worse than predicting no change. They are those of ideal, clean faces, and can be many times the measured ones, above all on diamond, SiC and nitrides. Our DFT code often warns that a k-mesh, which is shifted off Γ, lacks the crystal's symmetry. For 107 bulk crystals with that warning, the HSE06 gaps were within 0.1 eV of VASP's. Its effect on the slabs is untested.", "warnings": ["Nothing tests how far the two crystals would react in time, or whether this interface could be grown. Other faces, endings or oxygen contents can give very different values."], "substrate": {"formula": "InP", "space_group": "F-43m", "lattice_lengths_A": [5.886, 5.886, 5.886], "face": "(110)", "cells_in_the_ending": 1, "outer_planes_before_relaxing": "InP, InP at 2.1 Å", "on_the_relaxed_bare_face": "each element's outermost atom lies at a depth of 0.0 Å for P and 0.7 Å for In", "hse06_gap_eV": 1.38, "r2scan_rvv10_gap_without_spin_orbit_coupling_eV": 1.06, "spin_orbit_coupling_included": true, "bare_ionisation_energy_eV": 5.61, "bare_electron_affinity_eV": 4.23}, "film": {"formula": "Al", "space_group": "Fm-3m", "lattice_lengths_A": [3.978, 3.978, 3.978], "face": "(110)", "cells_in_the_ending": 1, "outer_planes_before_relaxing": "Al, Al at 1.4 Å, Al at 2.8 Å", "note": "The lattice lengths are the unstrained crystal's, and the bare levels the strained film's.", "bare_work_function_eV": 4.09}, "fit": "9 cells of Al(110) on 4 of InP(110), with [1-1-4] along [1-10], in 98.0 Å² and 169 atoms; the film is strained by −1.4% and −1.4% in the plane and +1.5% along its normal", "values": {"electron_barrier_eV": 0.3, "hole_barrier_eV": 1.08, "work_of_separation_J_per_m2": 1.03, "shortest_distance_across_A": 2.35, "interface_dipole_eV": -0.44}, "standard_errors": {}, "definitions": {"electron_barrier_eV": "The substrate's conduction edge less the Fermi level.", "hole_barrier_eV": "The Fermi level less the substrate's valence edge.", "work_of_separation_J_per_m2": "The energy to part the interface into two relaxed slabs, with the film still strained.", "shortest_distance_across_A": "The shortest distance between an atom of the substrate and one of the film.", "interface_dipole_eV": "How far joining raises the film's levels against the substrate's, from where a common vacuum level puts them."}, "search": ["the learned potential PET-MAD, with D3's dispersion, relaxed 32 placings, and has a work of separation of 1.22 J/m² for this one", "InP ends, before relaxing and in one cell of its face, in InP, InP at 2.1 Å"], "other_endings": [], "bonding": "shortest distance across 2.35 Å (Al–P, the film's atom first); contacts within 1.17 times their covalent radii and 0.7 Å of both atoms' shortest: Al–P 6.1 per nm² at 2.35–2.66 Å, Al–In 6.1 per nm² at 2.67–3.05 Å", "structure": {"cell_A": [[8.324, 0.0, 0.0], [0.0, 11.772, 0.0], [0.0, 0.0, 48.0]], "symbols": "In P In P In P In P In P In P In P In P In P In P In P In P In P In P In P In P In P In P In P In P In P In P In P In P In P In P In P In P In P In P In P In P In P In P In P In P In P In P In P In P In P In P In P In P Al Al Al Al Al Al Al Al Al Al Al Al Al Al Al Al Al Al Al Al Al Al Al Al Al Al Al Al Al Al Al Al Al Al Al Al Al Al Al Al Al Al Al Al Al Al Al Al Al Al Al Al Al Al Al Al Al Al Al Al Al Al Al Al Al Al Al Al Al Al Al Al Al Al Al Al Al Al Al Al Al", "substrate_atoms": 88, "positions_from_the_learned_potential_A": [[8.32, 11.35, 7.36], [2.08, 4.23, 6.7], [2.08, 2.93, 8.92], [0.0, 1.47, 9.02], [0.0, 11.75, 11.11], [2.08, 4.38, 11.05], [2.08, 2.94, 13.16], [0.0, 1.47, 13.16], [0.0, 0.0, 15.24], [2.08, 4.41, 15.24], [2.08, 2.94, 17.32], [0.0, 1.47, 17.32], [0.0, 0.0, 19.4], [2.08, 4.41, 19.4], [2.08, 2.94, 21.48], [0.0, 1.47, 21.48], [0.03, 11.76, 23.55], [2.04, 4.43, 23.56], [2.12, 2.95, 25.62], [0.03, 1.47, 25.63], [7.93, 0.14, 27.78], [2.36, 4.25, 27.85], [8.32, 5.47, 7.36], [2.08, 10.12, 6.7], [2.08, 8.82, 8.92], [0.0, 7.35, 9.02], [0.0, 5.87, 11.11], [2.08, 10.27, 11.05], [2.08, 8.83, 13.16], [0.0, 7.36, 13.16], [0.0, 5.89, 15.24], [2.08, 10.3, 15.24], [2.08, 8.83, 17.32], [0.0, 7.36, 17.32], [0.0, 5.89, 19.4], [2.08, 10.3, 19.4], [2.08, 8.83, 21.48], [0.0, 7.36, 21.48], [8.3, 5.9, 23.55], [2.11, 10.29, 23.59], [2.06, 8.88, 25.71], [0.01, 7.39, 25.63], [0.27, 5.81, 27.59], [1.66, 10.25, 27.92], [4.16, 11.35, 7.36], [6.24, 4.23, 6.7], [6.25, 2.93, 8.92], [4.16, 1.47, 9.02], [4.16, 11.75, 11.11], [6.24, 4.38, 11.05], [6.24, 2.94, 13.16], [4.16, 1.47, 13.16], [4.16, 0.0, 15.24], [6.24, 4.41, 15.24], [6.24, 2.94, 17.32], [4.16, 1.47, 17.32], [4.16, 0.0, 19.4], [6.24, 4.41, 19.4], [6.24, 2.94, 21.48], [4.16, 1.47, 21.48], [4.19, 11.75, 23.54], [6.22, 4.42, 23.56], [6.25, 2.87, 25.59], [4.14, 1.45, 25.6], [3.94, 0.34, 27.92], [6.5, 4.31, 27.65], [4.16, 5.47, 7.36], [6.24, 10.12, 6.7], [6.25, 8.82, 8.92], [4.16, 7.35, 9.02], [4.16, 5.87, 11.11], [6.24, 10.27, 11.05], [6.24, 8.83, 13.16], [4.16, 7.36, 13.16], [4.16, 5.89, 15.24], [6.24, 10.3, 15.24], [6.24, 8.83, 17.32], [4.16, 7.36, 17.32], [4.16, 5.89, 19.4], [6.24, 10.3, 19.4], [6.24, 8.83, 21.48], [4.16, 7.36, 21.48], [4.13, 5.87, 23.53], [6.27, 10.28, 23.57], [6.18, 8.79, 25.64], [4.1, 7.33, 25.62], [4.51, 5.94, 27.7], [5.88, 10.37, 27.6], [0.85, 8.95, 41.3], [3.16, 9.6, 39.95], [4.55, 7.65, 38.47], [3.16, 9.61, 37.08], [0.85, 8.96, 35.63], [3.17, 9.62, 34.2], [0.87, 8.98, 32.82], [3.22, 9.61, 31.31], [0.94, 8.98, 29.9], [1.78, 11.56, 41.3], [4.09, 0.45, 39.95], [5.48, 10.26, 38.47], [4.09, 0.45, 37.08], [1.78, 11.57, 35.63], [4.09, 0.46, 34.19], [1.8, 11.59, 32.78], [4.16, 0.4, 31.24], [1.82, 11.66, 29.98], [5.48, 10.25, 41.3], [7.79, 10.91, 39.95], [0.85, 8.95, 38.47], [7.79, 10.92, 37.08], [5.48, 10.26, 35.63], [7.79, 10.93, 34.19], [5.48, 10.28, 32.82], [7.84, 10.91, 31.33], [5.59, 10.08, 29.92], [2.7, 2.41, 41.3], [5.01, 3.06, 39.95], [6.4, 1.11, 38.47], [5.01, 3.07, 37.08], [2.7, 2.42, 35.63], [5.0, 3.05, 34.19], [2.7, 2.39, 32.75], [4.91, 3.02, 31.23], [2.6, 2.49, 29.67], [6.4, 1.1, 41.3], [0.39, 1.75, 39.95], [1.78, 11.57, 38.47], [0.39, 1.76, 37.08], [6.4, 1.11, 35.63], [0.4, 1.76, 34.19], [6.42, 1.11, 32.77], [0.41, 1.83, 31.27], [6.47, 1.1, 29.97], [3.63, 5.02, 41.3], [5.94, 5.68, 39.95], [7.33, 3.72, 38.47], [5.94, 5.69, 37.08], [3.63, 5.03, 35.63], [5.93, 5.68, 34.22], [3.6, 5.0, 32.86], [5.92, 5.64, 31.41], [3.49, 5.02, 30.14], [7.33, 3.71, 41.3], [1.31, 4.37, 39.95], [2.7, 2.41, 38.47], [1.31, 4.38, 37.08], [7.33, 3.72, 35.63], [1.3, 4.36, 34.21], [7.29, 3.7, 32.83], [1.21, 4.38, 31.37], [7.18, 3.74, 29.89], [4.55, 7.64, 41.3], [6.86, 8.29, 39.95], [8.25, 6.34, 38.47], [6.86, 8.3, 37.08], [4.55, 7.65, 35.63], [6.87, 8.31, 34.23], [4.56, 7.65, 32.81], [6.88, 8.31, 31.4], [4.56, 7.56, 30.02], [8.25, 6.33, 41.3], [2.24, 6.99, 39.95], [3.63, 5.03, 38.47], [2.24, 6.99, 37.08], [8.25, 6.34, 35.63], [2.24, 7.0, 34.21], [8.25, 6.35, 32.85], [2.24, 7.04, 31.39], [8.24, 6.46, 30.14]], "relaxed_positions_A": [[8.32, 11.35, 7.36], [2.08, 4.23, 6.7], [2.08, 2.93, 8.92], [0.0, 1.47, 9.02], [0.0, 11.75, 11.11], [2.08, 4.38, 11.05], [2.08, 2.94, 13.16], [0.0, 1.47, 13.16], [0.0, 0.0, 15.24], [2.08, 4.41, 15.24], [2.08, 2.94, 17.32], [0.0, 1.47, 17.32], [0.0, 0.0, 19.4], [2.08, 4.41, 19.4], [2.08, 2.94, 21.48], [0.0, 1.47, 21.48], [0.03, 11.76, 23.57], [2.05, 4.42, 23.55], [2.13, 2.95, 25.61], [0.05, 1.45, 25.65], [7.93, 0.11, 27.79], [2.39, 4.24, 27.84], [8.32, 5.47, 7.36], [2.08, 10.12, 6.7], [2.08, 8.82, 8.92], [0.0, 7.35, 9.02], [0.0, 5.87, 11.11], [2.08, 10.27, 11.05], [2.08, 8.83, 13.16], [0.0, 7.36, 13.16], [0.0, 5.89, 15.24], [2.08, 10.3, 15.24], [2.08, 8.83, 17.32], [0.0, 7.36, 17.32], [0.0, 5.89, 19.4], [2.08, 10.3, 19.4], [2.08, 8.83, 21.48], [0.0, 7.36, 21.48], [8.3, 5.9, 23.56], [2.11, 10.29, 23.57], [2.09, 8.89, 25.7], [0.04, 7.38, 25.63], [0.29, 5.79, 27.59], [1.65, 10.2, 27.94], [4.16, 11.35, 7.36], [6.24, 4.23, 6.7], [6.25, 2.93, 8.92], [4.16, 1.47, 9.02], [4.16, 11.75, 11.11], [6.24, 4.38, 11.05], [6.24, 2.94, 13.16], [4.16, 1.47, 13.16], [4.16, 0.0, 15.24], [6.24, 4.41, 15.24], [6.24, 2.94, 17.32], [4.16, 1.47, 17.32], [4.16, 0.0, 19.4], [6.24, 4.41, 19.4], [6.24, 2.94, 21.48], [4.16, 1.47, 21.48], [4.2, 11.74, 23.54], [6.23, 4.42, 23.56], [6.27, 2.86, 25.58], [4.15, 1.45, 25.6], [4.03, 0.42, 27.96], [6.51, 4.31, 27.64], [4.16, 5.47, 7.36], [6.24, 10.12, 6.7], [6.25, 8.82, 8.92], [4.16, 7.35, 9.02], [4.16, 5.87, 11.11], [6.24, 10.27, 11.05], [6.24, 8.83, 13.16], [4.16, 7.36, 13.16], [4.16, 5.89, 15.24], [6.24, 10.3, 15.24], [6.24, 8.83, 17.32], [4.16, 7.36, 17.32], [4.16, 5.89, 19.4], [6.24, 10.3, 19.4], [6.24, 8.83, 21.48], [4.16, 7.36, 21.48], [4.14, 5.86, 23.53], [6.28, 10.28, 23.57], [6.21, 8.78, 25.64], [4.12, 7.33, 25.6], [4.52, 5.94, 27.67], [5.87, 10.34, 27.61], [0.84, 8.96, 41.38], [3.16, 9.61, 40.02], [4.55, 7.66, 38.55], [3.16, 9.62, 37.15], [0.84, 8.97, 35.7], [3.16, 9.63, 34.28], [0.86, 8.99, 32.88], [3.19, 9.62, 31.38], [0.9, 8.97, 29.9], [1.77, 11.57, 41.38], [4.08, 0.46, 40.02], [5.47, 10.27, 38.55], [4.08, 0.46, 37.15], [1.77, 11.58, 35.7], [4.08, 0.46, 34.27], [1.79, 11.61, 32.84], [4.13, 0.42, 31.31], [1.82, 11.67, 29.93], [5.47, 10.26, 41.38], [7.78, 10.92, 40.02], [0.85, 8.96, 38.55], [7.78, 10.93, 37.15], [5.47, 10.27, 35.7], [7.79, 10.95, 34.27], [5.47, 10.27, 32.86], [7.83, 10.93, 31.38], [5.56, 10.1, 29.93], [2.69, 2.42, 41.38], [5.01, 3.07, 40.02], [6.4, 1.12, 38.55], [5.01, 3.08, 37.15], [2.69, 2.43, 35.7], [4.99, 3.06, 34.28], [2.69, 2.4, 32.83], [4.9, 3.05, 31.3], [2.62, 2.51, 29.68], [6.39, 1.11, 41.38], [0.38, 1.76, 40.02], [1.77, 11.58, 38.55], [0.38, 1.77, 37.15], [6.39, 1.12, 35.7], [0.38, 1.76, 34.28], [6.41, 1.12, 32.83], [0.4, 1.83, 31.29], [6.44, 1.13, 29.97], [3.62, 5.03, 41.38], [5.93, 5.69, 40.02], [7.32, 3.73, 38.55], [5.93, 5.7, 37.15], [3.62, 5.04, 35.7], [5.93, 5.69, 34.28], [3.59, 5.02, 32.92], [5.91, 5.65, 31.47], [3.47, 5.05, 30.13], [7.32, 3.72, 41.38], [1.31, 4.38, 40.02], [2.7, 2.42, 38.55], [1.31, 4.39, 37.15], [7.32, 3.73, 35.7], [1.3, 4.38, 34.3], [7.29, 3.7, 32.88], [1.21, 4.39, 31.43], [7.14, 3.75, 29.88], [4.54, 7.65, 41.38], [6.86, 8.3, 40.02], [8.24, 6.35, 38.55], [6.86, 8.31, 37.15], [4.54, 7.66, 35.7], [6.86, 8.32, 34.29], [4.54, 7.65, 32.88], [6.87, 8.32, 31.43], [4.55, 7.58, 30.01], [8.24, 6.34, 41.38], [2.23, 7.0, 40.02], [3.62, 5.04, 38.55], [2.23, 7.0, 37.15], [8.24, 6.35, 35.7], [2.23, 7.02, 34.28], [8.25, 6.37, 32.9], [2.23, 7.05, 31.43], [8.22, 6.45, 30.15]], "largest_force_eV_per_A": 0.022}, "run_times": ["structure search with the learned potential PET-MAD and D3 (169 atoms): 257 s on 16 vCPUs (AMD EPYC).", "r²SCAN+rVV10 potentials and edges of a bulk crystal in our DFT code (2 atoms): 13 s on 16 vCPUs (Intel Xeon).", "HSE06 band edges of a bulk crystal in our DFT code (2 atoms): 19 s on 16 vCPUs (Intel Xeon).", "r²SCAN+rVV10 relaxation of a slab in our DFT code, 3 runs (81 to 169 atoms): 29 to 198 s each on 16 vCPUs (AMD EPYC).", "r²SCAN+rVV10 single point of a slab in our DFT code, 3 runs (81 to 169 atoms): 53 to 240 s each on 16 vCPUs (AMD EPYC, Intel Xeon)."]}